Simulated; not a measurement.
{"solid": "W2B", "about": "A crystal that was tested as a rival to conductors in their atomic layer deposition. It may be unstable, or no solid at these temperatures. It was relaxed from a database's structure, with no shaking. No other forms were searched, so this needn't be the lowest or the usual one.", "method": "Plane-wave PAW DFT, with no Hubbard U or spin–orbit coupling. rev-vdW-DF2 made the structures, and the other functionals are single points on those. Each energy had a search for lower electronic states, and is extrapolated to no smearing. optB88-vdW is close kin to rev-vdW-DF2, so their agreement shows little, and RPBE has no dispersion, which leaves layered and molecular crystals strained or unbound. Every functional's thermal terms come from rev-vdW-DF2's harmonic phonons (by phonopy), at a fixed volume, with no electronic, magnetic or configurational entropy. Melting, sublimation and other changes of phase are ignored.", "lab_check": "This sort of solid hasn't been checked against measurements here.", "formation_in_eV_an_atom": {"from": "solid W and α-boron", "static_energy": {"rev-vdW-DF2": -0.259, "r²SCAN+rVV10": -0.274, "optB88-vdW": -0.22, "RPBE": -0.261}, "agreement_on_that": "The methods agree on the sign, and range over 0.05 eV an atom, or 21% of their mean.", "enthalpy_at_298_K": {"rev-vdW-DF2": -0.269, "r²SCAN+rVV10": -0.284, "optB88-vdW": -0.23, "RPBE": -0.272}, "free_energy_at_200_°C": {"rev-vdW-DF2": -0.28, "r²SCAN+rVV10": -0.295, "optB88-vdW": -0.241, "RPBE": -0.282}, "free_energy_at_300_°C": {"rev-vdW-DF2": -0.283, "r²SCAN+rVV10": -0.297, "optB88-vdW": -0.244, "RPBE": -0.285}, "free_energy_at_400_°C": {"rev-vdW-DF2": -0.286, "r²SCAN+rVV10": -0.3, "optB88-vdW": -0.247, "RPBE": -0.288}}, "in_rev-vdW-DF2": {"space_group": "I4/mcm (140)", "volume_in_Å³_an_atom": 12.33, "shortest_distances_in_Å": {"B–B": 2.391, "B–W": 2.386, "W–W": 2.675}, "structure": {"cell": {"a_Å": 4.603, "b_Å": 4.603, "c_Å": 4.603, "alpha": 105.657, "beta": 105.657, "gamma": 117.402}, "fractional_positions": "B 0.2500 0.2500 0.0000; B 0.7500 0.7500 0.0000; W 0.6700 0.8300 0.5000; W 0.8300 0.3300 0.1600; W 0.3300 0.1700 0.5000; W 0.1700 0.6700 0.8400"}, "phonons": {"atoms_in_the_supercell": 48, "highest_in_cm⁻¹_with_no_LO–TO_splitting": 567, "zero_point_energy_in_eV_an_atom": 0.049, "entropy_at_298_K_in_J/K_a_mole_of_formula_units": 78.0}}, "run_times": ["rev-vdW-DF2 relaxation of a crystal (6 atoms): 7 s on 16 vCPUs (AMD EPYC).", "rev-vdW-DF2 single point, with a search for lower electronic states (6 atoms): 14 s on 16 vCPUs (AMD EPYC).", "r²SCAN+rVV10 single point, with a search for lower electronic states (6 atoms): 22 s on 16 vCPUs (AMD EPYC).", "optB88-vdW single point, with a search for lower electronic states (6 atoms): 14 s on 16 vCPUs (AMD EPYC).", "RPBE single point, with a search for lower electronic states (6 atoms): 12 s on 16 vCPUs (AMD EPYC).", "rev-vdW-DF2 forces for phonopy's finite displacements, in the DFT code (48 atoms): 48 s on 16 vCPUs (AMD EPYC)."]}